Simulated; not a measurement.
{"formula": "Ba3Sc2(PO4)4", "space_group": "P2_1/c", "property": "Bader charges", "method": {"name": "r²SCAN, with Bader's analysis of the density", "program": "our DFT code", "known_error": "In our tests on over 100 crystals, our DFT code's and VASP's mean charges of an element differed by 0.01 e in the median, and by about 0.3 e at most, in perchlorates, where our DFT code's match a calculation with all the electrons."}, "notes": ["A Bader charge is not an oxidation state: in a salt it's usually smaller, and in an alloy it also counts how the atoms share the space.", "Our own script averages the atoms' charges, and gives any maximum of the density on a bond between two like atoms of a non-metal or metalloid to those atoms.", "The remaining notes are on the crystal's structure and ground state.", "The gap in r²SCAN is typically 20 to 30% too narrow, by our tests."], "values": {"mean_charges_e": {"Ba": 1.69, "Sc": 2.21, "P": 3.87, "O": -1.56}, "mean_basin_volumes_Å3": {"Ba": 25.2, "Sc": 8.4, "P": 2.8, "O": 15.7}}, "structure": {"cell": {"a": 8.897, "b": 9.665, "c": 9.151, "beta": 115.1}, "sites": [["Ba", "2a", 0, 0, 0], ["Ba", "4e", 0.2701, 0.1701, 0.451], ["Sc", "4e", 0.2567, 0.6251, 0.2613], ["P", "4e", 0.0345, 0.6392, 0.8563], ["P", "4e", 0.4133, 0.5861, 0.6846], ["O", "4e", 0.0459, 0.0006, 0.7254], ["O", "4e", 0.0852, 0.7123, 0.7334], ["O", "4e", 0.0911, 0.2314, 0.6175], ["O", "4e", 0.1857, 0.6016, 0.0125], ["O", "4e", 0.3081, 0.6131, 0.5038], ["O", "4e", 0.329, 0.0275, 0.2386], ["O", "4e", 0.4074, 0.0465, 0.7835], ["O", "4e", 0.4295, 0.721, 0.7831]], "relaxed_in": "r²SCAN", "starting_structure": "a guess, made by putting other elements into another crystal's structure, and relaxing or resizing it with learned potentials"}, "ground_state": {"method": "r²SCAN", "program": "our DFT code", "energy_above_hull_meV_per_atom": 0, "magnetic_order": "none"}, "run_times": {"this_property": ["Our DFT code, r²SCAN single point with Bader charges (50 atoms, 60 k-points): 28 s on 16 vCPUs (AMD EPYC)."]}}